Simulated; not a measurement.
{"material": "Fd-3m C(111) on R-3m KLaS₂(0001)", "family": "junctions of semiconductors and insulators", "design": {"substrate": "KLaS2", "film": "C", "fit": 1}, "method": "One abrupt interface between two stoichiometric slabs in vacuum, at 0 K, with the film strained to the substrate. Indices are on the axes of each space group's standard setting. Each crystal was relaxed beforehand in r²SCAN+rVV10 in VASP. The learned potential PET-MAD ranked its faces and endings, and with D3 chose the arrangement, and but for magnetic metals and some other magnets set the film's thinning and inner displacements and each slab's far face, which DFT holds as they are. r²SCAN+rVV10 in our DFT code (PAW, 480 eV, dipole correction) relaxed up to 6 Å on each side of the interface, and the same atoms of each slab alone, for up to three pairs of endings. The values are those of the pair with the highest work of separation less the cost of its two cuts, which is the potential's less what the bare slabs gain in DFT. That pair's bare substrate is then looked up in a table, made once beforehand, of the slabs that this library's calculations relaxed for the same cut of that face. The lowest in the same cell and on the same k-mesh is taken, unless one on another mesh, or in a smaller cell that tiles this one, is clearly lower. Any with more paired anions is passed over. Here that gives none that is over 0.05 J/m² lower than the search's own. The bare film is the search's own, and may not be its lowest. The film is then joined to the relaxed bare substrate again, as it is wherever under 0.5 J/m² of work is left. On that build the new cell ends 2.17 J/m² below the first, so it's reported, and its positions from the learned potential are that placing's. The single points of both bare slabs are then that build's too, as are the bulk runs that line the slabs up. HSE06's edges are from an earlier build, and keep the places that they have there against the middle of r²SCAN+rVV10's gap. Band edges are those of the unstrained bulk crystals in HSE06, plus any spin–orbit shift, lined up by the atoms' potentials in each slab's middle, and followed to the interface along any field there. The spin–orbit shifts of KLaS₂ are from r²SCAN in VASP.", "check_against_measurements": {"summary": "The valence offsets were compared with published measurements on 103 pairs, whatever face was measured, and the conduction offsets on 40, many of them derived from measured gaps. They were 0.91 and 0.93 eV off (root mean square). Half of the valence offsets were within 0.38 eV, but 19 missed by over 1 eV, and the worst by 3.9 eV. Sorted afterwards, those with a face that is said to be made neutral by a partly filled plane, or with a warning of a field, did no better than predicting no change, and those with a gap of over 6 eV were about 1.2 eV off. The work and the dipole are unchecked. About a fifth of the library was added after this comparison: most of its magnets, ordered alloys and semimetals, every crystal of over 24 atoms, and those with Pr, Nd or a noble gas.", "properties": {"valence offset": {"bar": "missed, with a mean error in a change of 0.92 eV, against a bar of 0.35 and 1.76 for predicting no change", "least_change_taken_as_resolved": "0.95 eV"}, "conduction offset": {"bar": "missed, with a mean error in a change of 0.70 eV, against a bar of 0.35 and 1.42 for predicting no change", "least_change_taken_as_resolved": "0.95 eV"}}}, "known_limit": "Our DFT code often warns that a k-mesh, which is shifted off Γ, lacks the crystal's symmetry. For 107 bulk crystals with that warning, the HSE06 gaps were within 0.1 eV of VASP's. Its effect on the slabs is untested.", "warnings": ["Nothing tests how far the two crystals would react in time, or whether this interface could be grown. Other faces, endings or oxygen contents can give very different values."], "caution": "Some of these results are doubtful; see the notes after them.", "substrate": {"formula": "KLaS2", "space_group": "R-3m", "lattice_lengths_A": [4.272, 4.272, 21.785], "face": "(0001)", "cells_in_the_ending": 2, "outer_planes_before_relaxing": "K, S₂ at 2.1 Å", "on_the_relaxed_bare_face": "each element's outermost atom lies at a depth of 0.0 Å for K, 1.7 Å for S and 3.3 Å for La", "hse06_gap_eV": 3.45, "r2scan_rvv10_gap_without_spin_orbit_coupling_eV": 2.95, "spin_orbit_coupling_included": true, "bare_ionisation_energy_eV": 3.09, "bare_electron_affinity_eV": -0.36}, "film": {"formula": "C", "space_group": "Fd-3m", "lattice_lengths_A": [3.559, 3.559, 3.559], "face": "(111)", "cells_in_the_ending": 1, "outer_planes_before_relaxing": "C, C at 0.5 Å, C at 2.1 Å, C at 2.6 Å", "note": "The lattice lengths are the unstrained crystal's, and the bare levels the strained film's.", "hse06_gap_eV": 5.3, "r2scan_rvv10_gap_without_spin_orbit_coupling_eV": 4.33, "spin_orbit_coupling_included": false, "bare_ionisation_energy_eV": 6.1, "bare_electron_affinity_eV": 0.8}, "fit": "6 cells of C(111) on 2 of KLaS₂(0001), with [1-21] along [11-20], in 31.6 Å² and 114 atoms; the film is strained by −2.0% and −2.0% in the plane and +0.3% along its normal", "values": {"valence_offset_eV": -1.29, "conduction_offset_eV": 0.57, "work_of_separation_J_per_m2": 0.27, "shortest_distance_across_A": 3.04, "interface_dipole_eV": 1.72, "alignment": "straddling (type I), with the lower conduction edge in KLaS₂ and the higher valence edge in KLaS₂"}, "standard_errors": {}, "definitions": {"valence_offset_eV": "The film's valence edge less the substrate's.", "conduction_offset_eV": "The film's conduction edge less the substrate's.", "work_of_separation_J_per_m2": "The energy to part the interface into two relaxed slabs, with the film still strained.", "shortest_distance_across_A": "The shortest distance between an atom of the substrate and one of the film.", "interface_dipole_eV": "How far joining raises the film's levels against the substrate's, from where a common vacuum level puts them."}, "search": ["the learned potential PET-MAD, with D3's dispersion, relaxed 32 placings, and has a work of separation of −1.23 J/m² for the first joined cell, against its own bare slabs", "KLaS₂(0001) is made neutral by a partly filled outer plane, and ends, before relaxing and in 2 cells of its face, in K, S₂ at 2.1 Å", "C ends, before relaxing and in one cell of its face, in C, C at 0.5 Å, C at 2.1 Å, C at 2.6 Å", "the far face of C, away from the interface, is capped with hydrogen, which the count of atoms includes"], "other_endings": [], "bonding": "shortest distance across 3.04 Å (C–K, the film's atom first); contacts within 1.17 times their covalent radii and 0.7 Å of both atoms' shortest: C–K 9.5 per nm² at 3.04–3.22 Å", "structure": {"cell_A": [[-2.136, 3.7, 0.0], [-6.408, -3.7, 0.0], [0.0, 0.0, 51.2]], "symbols": "K S S La La S S K K S S La La S S K K S S La La S S K C C C C C C C C C C C C C C H C C C C C C C C C C C C C C H C C C C C C C C C C C C C C H C C C C C C C C C C C C C C H C C C C C C C C C C C C C C H C C C C C C C C C C C C C C H", "substrate_atoms": 24, "positions_from_the_learned_potential_A": [[-4.31, -0.02, 6.81], [-6.38, -1.22, 8.62], [-2.17, -1.25, 8.54], [-2.12, 1.24, 10.07], [-4.29, -2.48, 10.16], [-4.25, 0.02, 11.66], [-0.03, -0.02, 11.65], [-4.27, 2.47, 13.71], [-6.41, -1.23, 13.71], [-4.27, -2.47, 15.8], [-2.14, 1.23, 15.8], [-0.0, 0.0, 17.34], [-4.27, 0.0, 17.34], [-4.27, 2.47, 18.88], [-6.41, -1.23, 18.88], [-2.14, 1.23, 20.97], [-4.27, -2.47, 20.97], [-4.3, -0.02, 23.05], [-8.51, 0.02, 23.06], [-6.43, -1.25, 24.64], [-4.25, 2.48, 24.54], [-2.17, 1.22, 26.08], [-6.37, 1.25, 26.18], [-4.23, 0.03, 27.89], [-5.74, -2.03, 43.29], [-6.45, -3.26, 42.81], [-6.45, -3.26, 41.26], [-7.16, -2.03, 40.75], [-7.16, -2.03, 39.21], [-5.74, -2.03, 38.69], [-5.74, -2.03, 37.15], [-6.45, -3.26, 36.63], [-6.45, -3.26, 35.09], [-7.16, -2.03, 34.57], [-7.16, -2.03, 33.09], [-5.76, -1.98, 32.52], [-5.38, -2.64, 30.26], [-8.24, -0.16, 30.25], [-5.74, -2.03, 44.39], [-3.6, -0.8, 43.29], [-4.31, -2.03, 42.81], [-4.31, -2.03, 41.26], [-5.03, -0.8, 40.75], [-5.02, -0.8, 39.21], [-3.6, -0.8, 38.69], [-3.6, -0.8, 37.15], [-4.31, -2.03, 36.63], [-4.31, -2.03, 35.09], [-5.02, -0.8, 34.57], [-5.02, -0.8, 33.09], [-3.63, -0.74, 32.52], [-3.25, -1.41, 30.26], [-6.11, 1.08, 30.26], [-3.6, -0.8, 44.39], [-5.74, 0.44, 43.29], [-6.45, -0.8, 42.81], [-6.45, -0.8, 41.26], [-7.16, 0.44, 40.75], [-7.16, 0.44, 39.21], [-5.74, 0.44, 38.69], [-5.74, 0.44, 37.15], [-6.45, -0.8, 36.63], [-6.45, -0.8, 35.09], [-7.16, 0.44, 34.57], [-7.16, 0.43, 32.93], [-5.71, 0.39, 32.49], [-5.43, -0.08, 30.97], [-6.06, -1.48, 30.98], [-5.74, 0.44, 44.39], [-1.47, 0.44, 43.29], [-2.18, -0.8, 42.81], [-2.18, -0.8, 41.26], [-2.89, 0.44, 40.75], [-2.89, 0.44, 39.21], [-1.46, 0.44, 38.69], [-1.46, 0.44, 37.15], [-2.18, -0.8, 36.63], [-2.18, -0.8, 35.09], [-2.89, 0.44, 34.57], [-2.89, 0.44, 33.09], [-1.49, 0.49, 32.52], [-1.11, -0.17, 30.25], [-3.97, 2.31, 30.25], [-1.47, 0.44, 44.39], [-3.6, 1.67, 43.29], [-4.31, 0.44, 42.81], [-4.31, 0.44, 41.26], [-5.03, 1.67, 40.75], [-5.02, 1.67, 39.21], [-3.6, 1.67, 38.69], [-3.6, 1.67, 37.15], [-4.31, 0.44, 36.63], [-4.31, 0.44, 35.09], [-5.02, 1.67, 34.57], [-5.02, 1.67, 32.93], [-3.57, 1.62, 32.49], [-3.3, 1.15, 30.97], [-3.92, -0.24, 30.98], [-3.6, 1.67, 44.39], [-7.87, -0.8, 43.29], [-2.18, 1.67, 42.81], [-2.18, 1.67, 41.26], [-2.89, 2.9, 40.75], [-2.89, 2.9, 39.21], [-7.87, -0.8, 38.69], [-7.87, -0.8, 37.15], [-2.18, 1.67, 36.63], [-2.18, 1.67, 35.09], [-2.89, 2.9, 34.57], [-2.89, 2.9, 32.93], [-7.85, -0.84, 32.49], [-7.57, -1.31, 30.97], [-1.78, 0.99, 30.98], [-7.88, -0.8, 44.39]], "relaxed_positions_A": [[-4.31, -0.02, 6.81], [-6.38, -1.22, 8.62], [-2.17, -1.25, 8.54], [-2.12, 1.24, 10.07], [-4.29, -2.48, 10.16], [-4.25, 0.02, 11.66], [-0.03, -0.02, 11.65], [-4.27, 2.47, 13.71], [-6.41, -1.23, 13.71], [-4.27, -2.47, 15.8], [-2.14, 1.23, 15.8], [0.0, 0.0, 17.34], [-4.27, 0.0, 17.34], [-4.27, 2.47, 18.88], [-6.41, -1.23, 18.88], [-2.14, 1.23, 20.97], [-4.27, -2.47, 20.97], [-4.3, -0.0, 23.04], [-8.53, 0.02, 23.05], [-6.44, -1.23, 24.63], [-4.26, 2.49, 24.54], [-2.16, 1.23, 26.09], [-6.39, 1.27, 26.12], [-4.26, 0.05, 27.86], [-5.73, -2.05, 43.34], [-6.44, -3.29, 42.86], [-6.44, -3.29, 41.31], [-7.15, -2.05, 40.8], [-7.15, -2.05, 39.26], [-5.73, -2.05, 38.74], [-5.73, -2.05, 37.2], [-6.44, -3.29, 36.68], [-6.44, -3.29, 35.14], [-7.15, -2.05, 34.62], [-7.15, -2.06, 33.14], [-5.76, -2.0, 32.57], [-5.38, -2.66, 30.31], [-8.23, -0.18, 30.3], [-5.73, -2.05, 44.44], [-3.59, -0.82, 43.34], [-4.3, -2.05, 42.86], [-4.3, -2.05, 41.31], [-5.02, -0.82, 40.8], [-5.01, -0.82, 39.26], [-3.59, -0.82, 38.74], [-3.59, -0.82, 37.2], [-4.3, -2.05, 36.68], [-4.3, -2.05, 35.14], [-5.01, -0.82, 34.62], [-5.02, -0.82, 33.14], [-3.62, -0.77, 32.57], [-3.24, -1.43, 30.31], [-6.1, 1.05, 30.3], [-3.59, -0.82, 44.44], [-5.73, 0.41, 43.34], [-6.44, -0.82, 42.86], [-6.44, -0.82, 41.31], [-7.15, 0.41, 40.8], [-7.15, 0.41, 39.26], [-5.73, 0.41, 38.74], [-5.73, 0.41, 37.2], [-6.44, -0.82, 36.68], [-6.44, -0.82, 35.14], [-7.15, 0.41, 34.62], [-7.15, 0.41, 32.98], [-5.7, 0.37, 32.54], [-5.43, -0.11, 31.02], [-6.05, -1.5, 31.03], [-5.73, 0.41, 44.44], [-1.46, 0.41, 43.34], [-2.17, -0.82, 42.86], [-2.17, -0.82, 41.31], [-2.88, 0.41, 40.8], [-2.88, 0.41, 39.26], [-1.45, 0.41, 38.74], [-1.45, 0.41, 37.2], [-2.17, -0.82, 36.68], [-2.17, -0.82, 35.14], [-2.88, 0.41, 34.62], [-2.88, 0.41, 33.14], [-1.49, 0.47, 32.56], [-1.1, -0.2, 30.3], [-3.96, 2.29, 30.3], [-1.46, 0.41, 44.44], [-3.59, 1.65, 43.34], [-4.3, 0.41, 42.86], [-4.3, 0.41, 41.31], [-5.02, 1.65, 40.8], [-5.01, 1.64, 39.26], [-3.59, 1.64, 38.74], [-3.59, 1.64, 37.2], [-4.3, 0.41, 36.68], [-4.3, 0.41, 35.14], [-5.01, 1.64, 34.62], [-5.02, 1.64, 32.98], [-3.56, 1.6, 32.54], [-3.29, 1.13, 31.02], [-3.91, -0.27, 31.03], [-3.59, 1.65, 44.44], [-7.86, -0.82, 43.34], [-2.17, 1.65, 42.86], [-2.17, 1.65, 41.31], [-2.88, 2.88, 40.8], [-2.88, 2.88, 39.26], [-7.86, -0.82, 38.74], [-7.86, -0.82, 37.2], [-2.17, 1.64, 36.68], [-2.17, 1.64, 35.14], [-2.88, 2.88, 34.62], [-2.88, 2.88, 32.98], [-7.84, -0.87, 32.54], [-7.56, -1.34, 31.02], [-1.77, 0.96, 31.03], [-7.87, -0.82, 44.44]], "largest_force_eV_per_A": 0.104}, "notes_on_the_results": {"warnings": ["KLaS₂'s bare levels, and so the dipole, are those of its partly filled plane, and may be far from a real surface's. So may the line-up, where the crystals hardly bond.", "Alone, the slab of C has states deep in its gap, as a face that isn't fully reconstructed does. Its bare levels, the dipole and the work may therefore be far from a real surface's, and so may the line-up where the crystals hardly bond.", "The joined cell has next to no gap in r²SCAN, so the offsets depend on how the states there are filled.", "The comparison with measurements had each search's own bare slabs and joined cell, so it doesn't test a work that is found this way."]}, "run_times": ["structure search with the learned potential PET-MAD and D3 (114 atoms): 425 s on 16 vCPUs (Intel Xeon).", "r²SCAN+rVV10 potentials and edges of a bulk crystal in our DFT code, 2 runs (2 to 4 atoms): 7 s each on 16 vCPUs (AMD EPYC).", "HSE06 band edges of a bulk crystal in our DFT code, 2 runs (2 to 4 atoms): 4 to 8 s each on 16 vCPUs (AMD EPYC).", "r²SCAN+rVV10 relaxation of a slab in our DFT code, 4 runs (24 to 114 atoms): 37 to 984 s each on 16 vCPUs (Intel Xeon).", "r²SCAN+rVV10 single point of a slab in our DFT code, 3 runs (24 to 114 atoms): 24 to 133 s each on 16 vCPUs (Intel Xeon).", "r²SCAN+rVV10 single point of a slab in our DFT code, 2 runs (114 atoms): 55 to 68 s each on 16 vCPUs (AMD EPYC).", "r²SCAN+rVV10 single point of a slab in our DFT code, 2 runs (24 to 90 atoms): 59 to 112 s each on 8 vCPUs (AMD EPYC, Intel Xeon).", "potentials and band edges of a bulk crystal in our DFT code, in r²SCAN+rVV10, 2 runs (2 to 4 atoms): 6 s each on 16 vCPUs (AMD EPYC, Intel Xeon).", "search of a film's placings with the learned potential PET-MAD and D3 (114 atoms): 47 s on 16 vCPUs (Intel Xeon).", "r²SCAN+rVV10 relaxation of a slab in our DFT code (114 atoms): 174 s on 16 vCPUs (AMD EPYC).", "HSE06 band edges of KLaS₂, at listed points and over the zone, in our DFT code (4 atoms): 11 s on 16 vCPUs (Intel Xeon).", "HSE06 band edges of C, at listed points and over the zone, in our DFT code (2 atoms): 6 s on 16 vCPUs (AMD EPYC)."]}